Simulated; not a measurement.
{"material": "R-3m Sr₂NI(0001) on Fdd2 Ba₃P₄(010)", "family": "junctions of semiconductors and insulators", "design": {"substrate": "Ba3P4", "film": "Sr2NI", "fit": 1}, "method": "One abrupt interface between two stoichiometric slabs in vacuum, at 0 K, with the film strained to the substrate. Indices are on the axes of each space group's standard setting. Each crystal was relaxed beforehand in r²SCAN+rVV10 in VASP. The learned potential PET-MAD ranked its faces and endings, and with D3 chose the arrangement, and but for magnetic metals and some other magnets set the film's thinning and inner displacements and each slab's far face, which DFT holds as they are. r²SCAN+rVV10 in our DFT code (PAW, 480 eV, dipole correction) relaxed up to 6 Å on each side of the interface, and the same atoms of each slab alone, for up to three pairs of endings. The values are those of the pair with the highest work of separation less the cost of its two cuts, which is the potential's less what the bare slabs gain in DFT. Band edges are those of the unstrained bulk crystals in HSE06, plus any spin–orbit shift from r²SCAN in VASP, lined up by the atoms' potentials in each slab's middle, and followed to the interface along any field there.", "check_against_measurements": {"summary": "The valence offsets were compared with published measurements on 103 pairs, whatever face was measured, and the conduction offsets on 40, many of them derived from measured gaps. They were 0.91 and 0.93 eV off (root mean square). Half of the valence offsets were within 0.38 eV, but 19 missed by over 1 eV, and the worst by 3.9 eV. Sorted afterwards, those with a face that is said to be made neutral by a partly filled plane, or with a warning of a field, did no better than predicting no change, and those with a gap of over 6 eV were about 1.2 eV off. The work and the dipole are unchecked. About a fifth of the library was added after this comparison: most of its magnets, ordered alloys and semimetals, every crystal of over 24 atoms, and those with Pr, Nd or a noble gas.", "properties": {"valence offset": {"bar": "missed, with a mean error in a change of 0.92 eV, against a bar of 0.35 and 1.76 for predicting no change", "least_change_taken_as_resolved": "0.95 eV"}, "conduction offset": {"bar": "missed, with a mean error in a change of 0.70 eV, against a bar of 0.35 and 1.42 for predicting no change", "least_change_taken_as_resolved": "0.95 eV"}}}, "known_limit": "Our DFT code often warns that a k-mesh, which is shifted off Γ, lacks the crystal's symmetry. For 107 bulk crystals with that warning, the HSE06 gaps were within 0.1 eV of VASP's. Its effect on the slabs is untested.", "warnings": ["Nothing tests how far the two crystals would react in time, or whether this interface could be grown. Other faces, endings or oxygen contents can give very different values."], "caution": "Some of these results are doubtful; see the notes after them.", "substrate": {"formula": "Ba3P4", "space_group": "Fdd2", "lattice_lengths_A": [14.824, 18.217, 6.184], "face": "(010)", "cells_in_the_ending": 1, "outer_planes_before_relaxing": "BaP, BaP₂ at 1.5 Å, BaP at 2.9 Å", "on_the_relaxed_bare_face": "each element's outermost atom lies at a depth of 0.0 Å for Ba and 0.1 Å for P", "hse06_gap_eV": 1.07, "r2scan_rvv10_gap_without_spin_orbit_coupling_eV": 0.64, "spin_orbit_coupling_included": true, "bare_ionisation_energy_eV": 3.34, "bare_electron_affinity_eV": 2.27}, "film": {"formula": "Sr2NI", "space_group": "R-3m", "lattice_lengths_A": [4.003, 4.003, 23.135], "face": "(0001)", "cells_in_the_ending": 2, "outer_planes_before_relaxing": "I, Sr₂ at 2.5 Å", "on_the_relaxed_bare_face": "each element's outermost atom lies at a depth of 0.0 Å for I, 2.4 Å for Sr and 3.7 Å for N", "note": "The lattice lengths are the unstrained crystal's, and the bare levels the strained film's.", "hse06_gap_eV": 2.8, "r2scan_rvv10_gap_without_spin_orbit_coupling_eV": 2.2, "spin_orbit_coupling_included": true, "bare_ionisation_energy_eV": 5.96, "bare_electron_affinity_eV": 3.17}, "fit": "10 cells of Sr₂NI(0001) on 3 of Ba₃P₄(010), with [1-210] along [101], in 137.5 Å² and 225 atoms; the film is strained by +2.9% and −3.7% in the plane and +0.4% along its normal", "values": {"valence_offset_eV": -1.93, "conduction_offset_eV": -0.2, "work_of_separation_J_per_m2": 0.28, "shortest_distance_across_A": 3.32, "interface_dipole_eV": 0.7, "alignment": "staggered (type II), with the lower conduction edge in Sr₂NI and the higher valence edge in Ba₃P₄"}, "standard_errors": {}, "definitions": {"valence_offset_eV": "The film's valence edge less the substrate's.", "conduction_offset_eV": "The film's conduction edge less the substrate's.", "work_of_separation_J_per_m2": "The energy to part the interface into two relaxed slabs, with the film still strained.", "shortest_distance_across_A": "The shortest distance between an atom of the substrate and one of the film.", "interface_dipole_eV": "How far joining raises the film's levels against the substrate's, from where a common vacuum level puts them."}, "search": ["the learned potential PET-MAD, with D3's dispersion, relaxed 32 placings, and has a work of separation of 0.31 J/m² for this one", "Ba₃P₄ ends, before relaxing and in one cell of its face, in BaP, BaP₂ at 1.5 Å, BaP at 2.9 Å", "Sr₂NI(0001) is made neutral by a partly filled outer plane, and ends, before relaxing and in 2 cells of its face, in I, Sr₂ at 2.5 Å"], "other_endings": [], "bonding": "shortest distance across 3.32 Å (I–Ba, the film's atom first); contacts within 1.17 times their covalent radii and 0.7 Å of both atoms' shortest: I–Ba 5.8 per nm² at 3.32–4.09 Å", "structure": {"cell_A": [[3.092, 7.412, 0.0], [-15.46, 7.412, 0.0], [0.0, 0.0, 60.48]], "symbols": "Ba P P Ba P P Ba Ba P P Ba P P Ba Ba P P Ba P P Ba Ba P P Ba P P Ba Ba P P Ba P P Ba Ba P P Ba P P Ba Ba P P Ba P P Ba Ba P P Ba P P Ba Ba P P Ba P P Ba Ba P P Ba P P Ba Ba P P Ba P P Ba Ba P P Ba P P Ba Ba P P Ba P P Ba Ba P P Ba P P Ba Ba P P Ba P P Ba I Sr Sr N N Sr Sr I I Sr Sr N N Sr Sr I I Sr Sr N N Sr Sr I I Sr Sr N N Sr Sr I I Sr Sr N N Sr Sr I I Sr Sr N N Sr Sr I I Sr Sr N N Sr Sr I I Sr Sr N N Sr Sr I I Sr Sr N N Sr Sr I I Sr Sr N N Sr Sr I I Sr Sr N N Sr Sr I I Sr Sr N N Sr Sr I I Sr Sr N N Sr Sr I I Sr Sr N N Sr Sr I I Sr Sr N N Sr Sr I", "substrate_atoms": 105, "positions_from_the_learned_potential_A": [[-7.52, 11.29, 7.08], [-10.63, 12.48, 7.15], [-12.41, 6.25, 8.48], [-9.23, 7.27, 8.71], [-6.21, 8.54, 8.42], [-7.56, 9.7, 9.82], [-10.7, 10.98, 10.02], [-12.31, 7.35, 11.58], [-9.14, 5.96, 11.68], [-10.86, 12.27, 13.03], [-7.73, 11.12, 13.09], [-4.68, 9.96, 13.14], [-6.05, 8.85, 14.48], [-9.22, 7.49, 14.56], [-10.77, 11.2, 16.16], [-10.69, 5.14, 16.25], [-9.31, 6.26, 17.58], [-6.18, 7.41, 17.64], [-9.31, 8.57, 17.7], [-4.51, 9.68, 19.03], [-7.68, 11.04, 19.12], [-12.31, 14.75, 20.72], [-12.24, 5.98, 20.8], [-7.77, 12.27, 22.14], [-10.82, 11.12, 22.19], [-7.77, 9.96, 22.25], [-9.14, 8.87, 23.6], [-6.14, 7.5, 23.69], [-7.62, 11.22, 25.27], [-10.68, 12.61, 25.36], [-12.37, 6.29, 26.72], [-9.23, 7.34, 27.05], [-6.23, 8.5, 26.75], [-7.43, 9.68, 28.18], [-10.55, 10.89, 28.07], [-13.71, 11.29, 7.08], [-1.36, 5.07, 7.15], [-0.04, 6.25, 8.48], [-12.33, 14.69, 8.71], [-12.39, 8.54, 8.42], [-13.75, 9.7, 9.82], [-1.42, 3.57, 10.02], [0.05, 7.35, 11.58], [-12.23, 13.37, 11.68], [-1.58, 4.86, 13.03], [-13.91, 11.12, 13.09], [-10.86, 9.96, 13.14], [-12.24, 8.85, 14.48], [-15.41, 7.49, 14.56], [-1.49, 3.78, 16.16], [1.68, 5.14, 16.25], [-12.41, 13.67, 17.58], [-12.36, 7.41, 17.64], [-0.04, 1.15, 17.7], [-10.69, 9.68, 19.03], [-13.86, 11.04, 19.12], [-3.04, 7.33, 20.72], [0.13, 5.98, 20.8], [1.51, 4.86, 22.14], [-1.54, 3.71, 22.19], [-13.95, 9.96, 22.25], [0.14, 1.45, 23.6], [-12.28, 7.52, 23.7], [-13.8, 11.25, 25.25], [-1.37, 5.14, 25.4], [-0.01, 6.28, 26.79], [-15.41, 7.45, 26.93], [-12.41, 8.58, 26.75], [-13.67, 9.78, 28.1], [-1.4, 3.63, 28.22], [-4.43, 3.88, 7.08], [-7.54, 5.07, 7.15], [-6.22, 6.25, 8.48], [-3.05, 7.27, 8.71], [-0.02, 8.54, 8.42], [-4.47, 2.29, 9.82], [-4.51, 10.98, 10.02], [-6.13, 7.35, 11.58], [-2.96, 5.96, 11.68], [-7.77, 4.86, 13.03], [-4.63, 3.71, 13.09], [-1.58, 2.55, 13.14], [-2.96, 1.43, 14.48], [-3.04, 7.49, 14.56], [-7.68, 3.78, 16.16], [-4.51, 5.14, 16.25], [-3.13, 6.26, 17.58], [0.0, 7.41, 17.64], [-3.13, 8.57, 17.7], [-1.42, 2.27, 19.03], [-4.58, 3.63, 19.12], [-9.22, 7.33, 20.72], [-6.05, 5.98, 20.8], [-4.68, 4.86, 22.14], [-7.73, 3.71, 22.19], [-4.68, 2.55, 22.25], [-2.95, 8.87, 23.61], [0.1, 7.49, 23.7], [-4.5, 3.83, 25.24], [-7.62, 5.16, 25.36], [-6.18, 6.23, 26.7], [-3.05, 7.44, 26.69], [-0.03, 8.57, 26.75], [-4.43, 2.28, 28.09], [-4.35, 10.81, 28.02], [-3.75, 3.89, 53.4], [-2.42, 9.96, 50.98], [-1.58, 3.21, 51.05], [-3.41, 1.74, 49.64], [-4.3, 8.45, 49.73], [-2.2, 7.66, 48.39], [-3.73, 3.96, 48.35], [-4.0, 6.24, 45.84], [-2.45, 9.95, 45.84], [-3.36, 1.82, 43.29], [-4.29, 8.49, 43.29], [-3.69, 4.02, 41.97], [-2.15, 7.72, 41.97], [-2.48, 9.93, 40.65], [-4.02, 6.22, 40.65], [-4.31, 8.47, 38.1], [-3.38, 1.8, 38.1], [-3.65, 4.09, 35.6], [-2.12, 7.79, 35.61], [-3.98, 6.29, 34.3], [-2.49, 9.97, 34.14], [-5.84, 4.83, 32.94], [-4.3, 8.43, 32.94], [-3.61, 6.1, 30.29], [-1.28, 0.93, 53.4], [0.06, 7.0, 50.98], [-14.57, 7.66, 51.05], [2.15, 6.18, 49.64], [-1.82, 5.48, 49.73], [0.28, 4.7, 48.39], [-1.25, 1.0, 48.35], [-1.53, 3.28, 45.84], [0.02, 6.99, 45.84], [2.2, 6.26, 43.29], [-1.82, 5.52, 43.29], [-1.22, 1.05, 41.97], [0.33, 4.76, 41.97], [-0.0, 6.96, 40.65], [-1.55, 3.26, 40.65], [-1.83, 5.5, 38.1], [2.18, 6.24, 38.1], [-1.18, 1.12, 35.6], [0.38, 4.8, 35.58], [-1.53, 3.3, 34.22], [-0.01, 7.02, 34.24], [-3.39, 1.81, 32.94], [-1.83, 5.54, 33.01], [-1.37, 1.05, 30.52], [-11.17, 12.79, 53.4], [-12.93, 11.44, 50.98], [-9.0, 12.1, 51.05], [-10.84, 10.63, 49.64], [0.65, 2.52, 49.73], [-12.71, 9.14, 48.39], [-11.15, 12.86, 48.35], [-14.51, 7.73, 45.84], [-12.97, 11.43, 45.84], [-10.78, 10.71, 43.29], [0.66, 2.56, 43.29], [-11.11, 12.91, 41.97], [-12.66, 9.21, 41.97], [-12.99, 11.41, 40.65], [-14.53, 7.71, 40.65], [0.64, 2.54, 38.1], [-10.8, 10.69, 38.1], [-11.05, 12.97, 35.61], [-12.6, 9.27, 35.62], [-14.51, 7.76, 34.29], [-13.0, 11.43, 34.22], [2.22, 6.28, 32.97], [0.63, 2.48, 32.92], [-11.0, 13.06, 30.59], [-8.7, 9.82, 53.4], [-10.46, 8.48, 50.98], [-6.53, 9.14, 51.05], [-8.36, 7.67, 49.64], [-12.34, 6.96, 49.73], [-10.23, 6.18, 48.39], [-8.67, 9.89, 48.35], [-8.95, 12.17, 45.84], [-10.49, 8.47, 45.84], [-8.31, 7.75, 43.29], [-12.33, 7.01, 43.29], [-8.64, 9.95, 41.97], [-10.19, 6.24, 41.97], [-10.51, 8.45, 40.65], [-8.97, 12.15, 40.65], [-12.35, 6.99, 38.1], [-8.33, 7.73, 38.1], [-8.59, 10.0, 35.59], [-10.11, 6.31, 35.63], [-8.91, 12.19, 34.24], [-10.44, 8.52, 34.39], [-10.82, 10.71, 32.98], [-12.34, 7.0, 33.01], [-10.71, 8.45, 30.55], [-6.23, 6.86, 53.4], [-7.98, 5.51, 50.98], [-4.05, 6.17, 51.05], [-5.89, 4.7, 49.64], [-6.77, 11.41, 49.73], [-4.67, 10.63, 48.39], [-6.2, 6.93, 48.35], [-6.47, 9.21, 45.84], [-8.02, 5.5, 45.84], [-5.84, 4.78, 43.29], [-6.77, 11.45, 43.29], [-6.17, 6.98, 41.97], [-4.62, 10.69, 41.97], [-8.04, 5.48, 40.65], [-6.49, 9.19, 40.65], [-6.78, 11.43, 38.1], [-5.85, 4.76, 38.1], [-6.14, 7.05, 35.59], [-4.58, 10.76, 35.56], [-6.45, 9.23, 34.12], [-7.98, 5.55, 34.31], [-8.37, 7.77, 32.94], [-6.78, 11.46, 32.92], [-8.01, 5.56, 30.49]], "relaxed_positions_A": [[-7.52, 11.29, 7.08], [-10.63, 12.48, 7.15], [-12.41, 6.25, 8.48], [-9.23, 7.27, 8.71], [-6.21, 8.54, 8.42], [-7.56, 9.7, 9.82], [-10.7, 10.98, 10.02], [-12.31, 7.35, 11.58], [-9.14, 5.96, 11.68], [-10.86, 12.27, 13.03], [-7.73, 11.12, 13.09], [-4.68, 9.96, 13.14], [-6.05, 8.85, 14.48], [-9.22, 7.49, 14.56], [-10.77, 11.2, 16.16], [-10.69, 5.14, 16.25], [-9.31, 6.26, 17.58], [-6.18, 7.41, 17.64], [-9.31, 8.57, 17.7], [-4.51, 9.68, 19.03], [-7.68, 11.04, 19.12], [-12.31, 14.75, 20.72], [-12.24, 5.98, 20.8], [-7.77, 12.27, 22.14], [-10.82, 11.12, 22.19], [-7.77, 9.96, 22.25], [-9.16, 8.85, 23.6], [-6.16, 7.47, 23.7], [-7.63, 11.19, 25.27], [-10.67, 12.59, 25.39], [-12.35, 6.3, 26.74], [-9.22, 7.38, 26.92], [-6.22, 8.51, 26.77], [-7.43, 9.67, 28.22], [-10.57, 10.91, 28.07], [-13.71, 11.29, 7.08], [-1.36, 5.07, 7.15], [-0.04, 6.25, 8.48], [-12.33, 14.69, 8.71], [-12.39, 8.54, 8.42], [-13.75, 9.7, 9.82], [-1.42, 3.57, 10.02], [0.05, 7.35, 11.58], [-12.23, 13.37, 11.68], [-1.58, 4.86, 13.03], [-13.91, 11.12, 13.09], [-10.86, 9.96, 13.14], [-12.24, 8.85, 14.48], [-15.41, 7.49, 14.56], [-1.49, 3.78, 16.16], [1.68, 5.14, 16.25], [-12.41, 13.67, 17.58], [-12.36, 7.41, 17.64], [-0.04, 1.15, 17.7], [-10.69, 9.68, 19.03], [-13.86, 11.04, 19.12], [-3.04, 7.33, 20.72], [0.13, 5.98, 20.8], [1.51, 4.86, 22.14], [-1.54, 3.71, 22.19], [-13.95, 9.96, 22.25], [0.12, 1.44, 23.59], [-12.3, 7.5, 23.7], [-13.81, 11.23, 25.25], [-1.36, 5.13, 25.44], [0.02, 6.28, 26.81], [-15.41, 7.49, 26.82], [-12.42, 8.6, 26.79], [-13.73, 9.82, 28.11], [-1.41, 3.65, 28.23], [-4.43, 3.88, 7.08], [-7.54, 5.07, 7.15], [-6.22, 6.25, 8.48], [-3.05, 7.27, 8.71], [-0.02, 8.54, 8.42], [-4.47, 2.29, 9.82], [-4.51, 10.98, 10.02], [-6.13, 7.35, 11.58], [-2.96, 5.96, 11.68], [-7.77, 4.86, 13.03], [-4.63, 3.71, 13.09], [-1.58, 2.55, 13.14], [-2.96, 1.43, 14.48], [-3.04, 7.49, 14.56], [-7.68, 3.78, 16.16], [-4.51, 5.14, 16.25], [-3.13, 6.26, 17.58], [0.0, 7.41, 17.64], [-3.13, 8.57, 17.7], [-1.42, 2.27, 19.03], [-4.58, 3.63, 19.12], [-9.22, 7.33, 20.72], [-6.05, 5.98, 20.8], [-4.68, 4.86, 22.14], [-7.73, 3.71, 22.19], [-4.68, 2.55, 22.25], [-2.96, 8.85, 23.6], [0.08, 7.48, 23.71], [-4.51, 3.8, 25.24], [-7.6, 5.13, 25.39], [-6.15, 6.22, 26.73], [-3.04, 7.47, 26.64], [-0.03, 8.57, 26.83], [-4.47, 2.3, 28.13], [-4.36, 10.82, 28.05], [-3.75, 3.88, 53.39], [-2.42, 9.95, 50.97], [-1.58, 3.2, 51.03], [-3.42, 1.72, 49.63], [-4.3, 8.43, 49.71], [-2.2, 7.65, 48.38], [-3.73, 3.95, 48.34], [-4.0, 6.23, 45.83], [-2.45, 9.94, 45.83], [-3.37, 1.8, 43.28], [-4.29, 8.47, 43.28], [-3.69, 4.0, 41.95], [-2.15, 7.71, 41.95], [-2.48, 9.91, 40.63], [-4.02, 6.21, 40.63], [-4.31, 8.45, 38.08], [-3.38, 1.78, 38.08], [-3.66, 4.08, 35.53], [-2.12, 7.8, 35.54], [-3.96, 6.3, 34.27], [-2.47, 9.98, 34.11], [-5.84, 4.83, 32.86], [-4.3, 8.44, 32.84], [-3.64, 6.08, 30.3], [-1.28, 0.91, 53.39], [0.05, 6.98, 50.97], [-14.57, 7.64, 51.03], [2.15, 6.17, 49.63], [-1.82, 5.47, 49.71], [0.28, 4.68, 48.38], [-1.26, 0.98, 48.34], [-1.53, 3.27, 45.83], [0.02, 6.97, 45.83], [2.2, 6.25, 43.28], [-1.82, 5.51, 43.28], [-1.22, 1.04, 41.95], [0.33, 4.75, 41.95], [-0.0, 6.95, 40.63], [-1.55, 3.24, 40.63], [-1.84, 5.49, 38.08], [2.18, 6.23, 38.08], [-1.19, 1.11, 35.54], [0.37, 4.79, 35.52], [-1.53, 3.31, 34.18], [0.0, 7.02, 34.22], [-3.39, 1.81, 32.86], [-1.83, 5.54, 32.96], [-1.37, 0.98, 30.5], [-11.17, 12.77, 53.39], [-12.93, 11.43, 50.97], [-9.0, 12.09, 51.03], [-10.84, 10.62, 49.63], [0.65, 2.5, 49.71], [-12.71, 9.13, 48.38], [-11.15, 12.84, 48.34], [-14.51, 7.71, 45.83], [-12.97, 11.42, 45.83], [-10.79, 10.7, 43.28], [0.65, 2.54, 43.28], [-11.11, 12.9, 41.95], [-12.66, 9.19, 41.95], [-12.99, 11.4, 40.63], [-14.53, 7.69, 40.63], [0.64, 2.52, 38.08], [-10.8, 10.68, 38.08], [-11.06, 12.96, 35.56], [-12.61, 9.27, 35.59], [-14.51, 7.76, 34.26], [-12.98, 11.43, 34.21], [2.22, 6.26, 32.92], [0.63, 2.46, 32.85], [-10.92, 13.07, 30.61], [-8.7, 9.81, 53.39], [-10.46, 8.46, 50.97], [-6.53, 9.13, 51.03], [-8.36, 7.65, 49.63], [-12.34, 6.95, 49.71], [-10.24, 6.17, 48.38], [-8.68, 9.88, 48.34], [-8.95, 12.16, 45.83], [-10.49, 8.45, 45.83], [-8.31, 7.73, 43.28], [-12.33, 6.99, 43.28], [-8.64, 9.93, 41.95], [-10.19, 6.23, 41.95], [-10.52, 8.43, 40.63], [-8.97, 12.14, 40.63], [-12.35, 6.97, 38.08], [-8.33, 7.71, 38.08], [-8.59, 10.0, 35.56], [-10.1, 6.3, 35.59], [-8.89, 12.2, 34.24], [-10.44, 8.53, 34.39], [-10.81, 10.7, 32.94], [-12.33, 7.01, 33.01], [-10.74, 8.45, 30.56], [-6.23, 6.84, 53.39], [-7.98, 5.5, 50.97], [-4.05, 6.16, 51.03], [-5.89, 4.69, 49.63], [-6.77, 11.4, 49.71], [-4.67, 10.61, 48.38], [-6.2, 6.91, 48.34], [-6.47, 9.2, 45.83], [-8.02, 5.49, 45.83], [-5.84, 4.77, 43.28], [-6.77, 11.44, 43.28], [-6.17, 6.97, 41.95], [-4.62, 10.67, 41.95], [-8.04, 5.47, 40.63], [-6.5, 9.17, 40.63], [-6.78, 11.42, 38.08], [-5.86, 4.75, 38.08], [-6.13, 7.05, 35.53], [-4.57, 10.75, 35.49], [-6.43, 9.24, 34.11], [-7.96, 5.56, 34.29], [-8.38, 7.78, 32.91], [-6.78, 11.47, 32.88], [-8.05, 5.57, 30.5]], "largest_force_eV_per_A": 0.022}, "notes_on_the_results": {"warnings": ["Sr₂NI's bare levels, and so the dipole, are those of its partly filled plane, and may be far from a real surface's. So may the line-up, where the crystals hardly bond.", "The joined cell has rearranged, moving an atom of I in Sr₂NI by 2.6 Å, and another search could end elsewhere.", "Alone, the slab of Sr₂NI has rearranged, moving an atom of I by 3.9 Å. Its bare levels are that slab's, and the work is measured against it."]}, "run_times": ["structure search with the learned potential PET-MAD and D3 (225 atoms): 374 s on 16 vCPUs (AMD EPYC).", "r²SCAN+rVV10 potentials and edges of a bulk crystal in our DFT code, 2 runs (4 to 14 atoms): 5 to 18 s each on 16 vCPUs (AMD EPYC, Intel Xeon).", "HSE06 band edges of a bulk crystal in our DFT code, 2 runs (4 to 14 atoms): 7 to 19 s each on 16 vCPUs (AMD EPYC).", "r²SCAN+rVV10 relaxation of a slab in our DFT code, 3 runs (105 to 225 atoms): 119 to 1,202 s each on 16 vCPUs (AMD EPYC).", "r²SCAN+rVV10 single point of a slab in our DFT code (225 atoms): 736 s on 60 vCPUs (Intel Xeon).", "r²SCAN+rVV10 single point of a slab in our DFT code, 2 runs (105 to 120 atoms): 126 to 170 s each on 16 vCPUs (AMD EPYC, Intel Xeon)."]}